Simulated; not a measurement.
{"series": "Selective deposition: MoOF₄ [tetrafluorooxomolybdenum] on a layer of each inhibitor on amorphous SiO₂ with 4.1 OH per nm²", "what_changes": "the inhibitor", "about": "These values are gathered from the members' own records, and the series may have further members that aren't given here. A pair of members is compared in the methods that have both. The methods disagree on it if two put it in opposite orders, each by more than any stated margin, and it's otherwise too close to tell if one is within that margin. Signs are counted likewise. A percentage is null where the mean size is within the margin. Agreement between methods doesn't show that they're right.", "quantities": [{"quantity": "the whole precursor's adsorption energy on the full layer, in eV", "methods_and_checks": ["Plane-wave PAW DFT on slabs in the DFT code. Learned potentials proposed the structures, r²SCAN+rVV10 converged them, and any other method is a single point on those. Energies have no zero-point terms. Each member has the fastest of its searched reactions, by transition-state theory at 250 °C and 10 Pa, so the sort can change along the series. A product can fall back until its by-product leaves, or until a further step uses it up, which is assumed to take a second. An H atom that splits off an arriving molecule on a metal is assumed not to return. The layer is one packing in a small periodic cell, on an ideal slab, and a missing molecule repeats in every cell. A real layer has a range of gaps, and boundaries and dirt, and can spread aside to make room. A co-reactant can also change it, as by hydrolysing a silane's remaining ligands. So these numbers don't say whether a real film grows. No barrier in a layer has been checked against a measurement. Forty cases on layers were searched again, from another seed and with twice the effort. In r²SCAN+rVV10, 76 bound states moved by 0.06 eV on average (5% of the binding), and three were lower by 0.2 to 0.9 eV. 126 reactions' tops moved by 0.15 eV (13% of their mean distance from the gas's level): 12 were lower by 0.2 to 1.3 eV, and 14 higher by 0.2 to 1.0. So the fastest rate at 250 °C moved over a hundredfold on 17 of 75 faces. Both searches share their potentials and their rules for sites, and can miss the same path. These are calculated steps on ideal slabs, and no forecast of whether or where a film grows, even where the methods agree. A rule that we built on such steps called 22 of 50 published cases of selective deposition rightly (44%), where always saying “no selectivity” gets 25."], "members": [{"member": "SiMe₂(NMe₂)₂ [bis(dimethylamino)dimethylsilane]", "r²SCAN+rVV10": -1.11, "rev-vdW-DF2": -0.91, "optB88-vdW": -1.06, "HSE06-D3(BJ)": -0.97}, {"member": "SiMe₃(NMe₂) [(dimethylamino)trimethylsilane]", "r²SCAN+rVV10": -0.51, "rev-vdW-DF2": -0.4, "optB88-vdW": -0.58, "HSE06-D3(BJ)": -0.54, "ωB97M-V": -0.49}]}, {"quantity": "the energy of the fastest reaction's top on the full layer, from the reactants, in eV"}, {"quantity": "the whole precursor's adsorption energy on the layer with one molecule missing, in eV", "methods_and_checks": ["Plane-wave PAW DFT on slabs in the DFT code. Learned potentials proposed the structures, r²SCAN+rVV10 converged them, and any other method is a single point on those. Energies have no zero-point terms. Each member has the fastest of its searched reactions, by transition-state theory at 250 °C and 10 Pa, so the sort can change along the series. A product can fall back until its by-product leaves, or until a further step uses it up, which is assumed to take a second. An H atom that splits off an arriving molecule on a metal is assumed not to return. The layer is one packing in a small periodic cell, on an ideal slab, and a missing molecule repeats in every cell. A real layer has a range of gaps, and boundaries and dirt, and can spread aside to make room. A co-reactant can also change it, as by hydrolysing a silane's remaining ligands. So these numbers don't say whether a real film grows. No barrier in a layer has been checked against a measurement. Forty cases on layers were searched again, from another seed and with twice the effort. In r²SCAN+rVV10, 76 bound states moved by 0.06 eV on average (5% of the binding), and three were lower by 0.2 to 0.9 eV. 126 reactions' tops moved by 0.15 eV (13% of their mean distance from the gas's level): 12 were lower by 0.2 to 1.3 eV, and 14 higher by 0.2 to 1.0. So the fastest rate at 250 °C moved over a hundredfold on 17 of 75 faces. Both searches share their potentials and their rules for sites, and can miss the same path. These are calculated steps on ideal slabs, and no forecast of whether or where a film grows, even where the methods agree. A rule that we built on such steps called 22 of 50 published cases of selective deposition rightly (44%), where always saying “no selectivity” gets 25."], "members": [{"member": "SiMe₂(NMe₂)₂ [bis(dimethylamino)dimethylsilane]", "note": "No sound bound state of the whole precursor was found."}, {"member": "SiMe₃(NMe₂) [(dimethylamino)trimethylsilane]", "r²SCAN+rVV10": -0.84, "rev-vdW-DF2": -0.63, "optB88-vdW": -0.82, "HSE06-D3(BJ)": -0.79, "ωB97M-V": -0.82}]}, {"quantity": "the energy of the fastest reaction's top on the layer with one molecule missing, from the reactants, in eV"}]}